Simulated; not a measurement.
{"formula": "IrGa", "space_group": "C2/m", "property": "Bader charges", "method": {"name": "r²SCAN, with Bader's analysis of the density", "program": "our DFT code", "known_error": "In our tests on over 100 crystals, our DFT code's and VASP's mean charges of an element differed by 0.01 e in the median, and by about 0.3 e at most, in perchlorates, where our DFT code's match a calculation with all the electrons."}, "notes": ["Sites are numbered by element in the order of the structure's list, and are given only where an element's atoms differ by 0.05 e or more.", "A Bader charge is not an oxidation state: in a salt it's usually smaller, and in an alloy it also counts how the atoms share the space.", "Our own script averages the atoms' charges, and gives any maximum of the density on a bond between two like atoms of a non-metal or metalloid to those atoms.", "Electrons between the atoms, as in an electride, count as an atom's unless the density has a maximum there.", "The values leave out spin–orbit coupling."], "structure": {"cell": {"a": 17.69, "b": 2.958, "c": 4.333, "beta": 99.11}, "sites": [["Ir", "4i", 0.0595, 0, 0.2825], ["Ir", "4i", 0.1818, 0, 0.8277], ["Ga", "4i", 0.3136, 0, 0.6613], ["Ga", "4i", 0.4374, 0, 0.2136]], "relaxed_in": "r²SCAN", "starting_structure": "a guess, made by putting other elements into another crystal's structure, and relaxing or resizing it with learned potentials"}, "values": {"mean_charges_e": {"Ir": -0.85, "Ga": 0.85}, "charges_of_unlike_sites_e": {"Ga1": 0.8, "Ga2": 0.9}, "mean_basin_volumes_Å3": {"Ir": 18.0, "Ga": 10.0}}, "ground_state": {"method": "r²SCAN", "program": "our DFT code", "energy_above_hull_meV_per_atom": 0, "magnetic_order": "none"}, "run_times": {"this_property": ["Our DFT code, r²SCAN single point with Bader charges (8 atoms, 960 k-points): 13 s on 16 vCPUs (AMD EPYC)."]}}